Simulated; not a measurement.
{"property": "nucleation of a metal on a surface: a small cluster, flat against heaped", "metal": "Bi", "atoms": 2, "substrate": "Ir(111)", "series": ["Bi clusters on Ir(111), by the number of atoms", "Clusters of 2 atoms on Ir(111), by the metal", "Clusters of 2 Bi atoms, by the substrate"], "slab": "The slab was cut from the bulk crystal, and its lowest 32 atoms are held. Its cell has 64 atoms.", "method": "Plane-wave PAW DFT, with a dipole correction, a 3×3 k-mesh and 0.15 eV of Gaussian smearing, from which the energies are extrapolated to none. r²SCAN+rVV10 (cutoff 570 eV) chose the structures. RPBE (420 eV) and PBEsol (420 eV) relaxed those again wherever they give a value, with no wider search. Each of these has its own lattice constant. In the DFT code each final energy had a search for lower electronic states with collinear spins, which doesn't try every magnetic order. There is no spin–orbit, zero-point or thermal term, and no vibrations were calculated. The free atom is in each method's lowest state, which needn't be the real atom's.", "search": "The learned potentials PET-MAD-S v1.6.0 and PET-OMat-S v1.0.0 (with D3) relaxed 200 random, grown and altered starts, and any that split or came within 4.3 Å of its periodic image was dropped. r²SCAN+rVV10 at 450 eV on a 2×2 k-mesh shifted off Γ began to relax 8 of their low structures, and went on with 5, of which 3 had the full settings. A potential also chose some of the relaxations' steps, but every structure here ends on DFT's own forces (at most 0.06 eV/Å, or 0.08 in the other relaxed methods).", "definitions": "A cluster is heaped if an atom sits on top of others, or stands over 1.2 Å above one and clearly further from the slab, so an upright one counts. Any other is called flat, and can be tilted, puckered or even three-dimensional. Either may be a saddle. One under which a bond of the slab has parted counts apart, as reacted. Reactions, alloying and defects weren't searched for. But for their difference, the energies are of the lower of flat and heaped, and a positive binding is a gain.", "known_errors": "This method missed our own marks against measurements. In r²SCAN+rVV10, dimers' binding on metals had a median error of 47% (0.09 eV; always guessing the measured median gives 34%), too strong in 6 of 14, with the right sign in 10 of 11 changes over 0.1 eV. Lone atoms' binding, nearly all on metals, had a median error of 26% (0.53 eV; always guessing the measured median gives 15%), too strong in 21 of 26, with the right sign in 48 of 62 changes over 0.1 eV. Whether the flat cluster of six is the lower gave the observed wetting in 50 of 59 pairs, and wrongly said 'wets' in 9 and 'does not wet' in 0, while guessing that metals alone are wetted gets 50. No nitride, silica or passivated face was among these. A search of twice the effort from another seed, on 25 random pairs of this sort, ended over 0.1 eV lower for 8 of 129 structures and as much higher for 1 (by at most 1.2 eV, or 11% of that one's binding against free atoms). It found 6 forms that the first hadn't, and missed 3. With a denser mesh (and a metal one layer thicker) or a wider sheet, the binding per atom of 12 clusters of four against free atoms moved by at most 0.09 eV (2%). Heaped less flat moved by at most 0.11 eV (10% of its mean size), but for one case whose new search missed the lowest heap, by 2.0 eV.", "energies_eV": {"binding per atom, against lone adatoms": {"r²SCAN+rVV10": -0.05, "RPBE": -0.05, "PBEsol": -0.04}, "binding of the last atom, against a lone adatom": {"r²SCAN+rVV10": -0.09, "RPBE": -0.1, "PBEsol": -0.08}, "binding per atom, against free atoms": {"r²SCAN+rVV10": 4.34, "RPBE": 3.59, "PBEsol": 4.57}}, "agreement_on_the_sign": {"binding per atom, against lone adatoms": "too close to tell, as a value is within 0.04 eV of zero"}, "forms_not_found": {"heaped": "Of the heaped structures that r²SCAN+rVV10 followed, 2 became flat."}, "structures_in_r²SCAN+rVV10": {"surface_cell_ang": [[10.84, 0.0], [5.42, 9.39]], "flat": {"shape": "a line", "raised_atoms": 0, "distances_between_neighbours_ang": [3.57], "each_atom's_nearest_in_the_slab_ang": ["Ir 2.69, Ir 2.69, Ir 2.78", "Ir 2.68, Ir 2.68, Ir 2.81"], "heights_over_the_clean_slab's_highest_atom_but_H_ang": [2.25, 2.25], "largest_move_of_a_slab_atom_but_H_ang": 0.11, "bader_charge_e": 1.08, "atoms'_Hirshfeld_moments_muB": [0.0, 0.0], "moment_of_the_cell_muB": 0.0, "work_function_eV": 4.53, "binding_within_the_cluster_lifted_off_and_frozen_eV": 0.96, "binding_of_that_frozen_cluster_to_the_slab_eV": 7.72, "distance_to_its_periodic_image_ang": 8.0, "atoms_from_its_middle_ang": ["Bi 1.55 0.89 0.00", "Bi -1.55 -0.89 0.00"], "nearest_slab_atoms_ang": ["Ir -2.74 0.05 -2.21", "Ir -1.33 -2.40 -2.21", "Ir 2.77 -0.02 -2.21", "Ir 1.37 2.41 -2.21", "Ir 0.02 0.01 -2.15"]}}, "lone_adatom": {"binding_against_the_free_atom_eV": {"r²SCAN+rVV10": 4.39, "RPBE": 3.64, "PBEsol": 4.61}, "in_r²SCAN+rVV10": {"each_atom's_nearest_in_the_slab_ang": ["Ir 2.70, Ir 2.70, Ir 2.70"], "heights_over_the_clean_slab's_highest_atom_but_H_ang": [2.23], "largest_move_of_a_slab_atom_but_H_ang": 0.07, "bader_charge_e": 0.6, "atoms'_Hirshfeld_moments_muB": [0.0], "moment_of_the_cell_muB": 0.0, "work_function_eV": 4.96}}, "free_atom's_unpaired_electrons": {"r²SCAN+rVV10": 3.0, "RPBE": 3.0, "PBEsol": 3.0}, "clean_slab_in_r²SCAN+rVV10": {"work_function_eV": 5.57}, "run_times": ["search for a cluster's structures on the learned potential PET-MAD-S v1.6.0, 2 runs (65 to 66 atoms): 148 to 371 s each on 8 vCPUs (AMD EPYC).", "search for a cluster's structures on the learned potential PET-OMat-S v1.0.0, 2 runs (65 to 66 atoms): 41 to 101 s each on 8 vCPUs (Intel Xeon).", "r²SCAN+rVV10 points of a first look at a cluster (first steps chosen on PET-MAD-S v1.6.0, corrected to them), in the DFT code, 5 runs (65 to 66 atoms): 17 to 18 s each on one H100.", "r²SCAN+rVV10 points of a first look at a cluster (first steps chosen on PET-OMat-S v1.0.0, corrected to them), in the DFT code, 5 runs (66 atoms): 15 to 21 s each on one H100.", "r²SCAN+rVV10 points that relax a cluster (first steps chosen on PET-OMat-S v1.0.0, corrected to them), in the DFT code, 2 runs (66 atoms): 21 to 47 s each on one H100.", "r²SCAN+rVV10 points that relax a cluster, with the search for lower states (first steps chosen on PET-OMat-S v1.0.0, corrected to them), in the DFT code, 3 runs (66 atoms): 43 to 74 s each on one H100.", "r²SCAN+rVV10 points that relax a cluster, with the search for lower states, in the DFT code (66 atoms): 72 s on one H100.", "RPBE points that relax a cluster, with the search for lower states (first steps chosen on PET-OMat-S v1.0.0, corrected to them), in the DFT code (66 atoms): 25 s on one H100.", "PBEsol points that relax a cluster, with the search for lower states (first steps chosen on PET-OMat-S v1.0.0, corrected to them), in the DFT code (66 atoms): 24 s on one H100.", "r²SCAN+rVV10 single points of a cluster lifted off its slab, with the search for lower states, in the DFT code (2 atoms): 9 s on one H100.", "r²SCAN+rVV10 relaxation of a bulk metal in the DFT code (1 atoms): 12 s on 8 vCPUs (AMD EPYC).", "r²SCAN+rVV10 relaxation of a clean slab (64 atoms): 576 s on 16 vCPUs (AMD EPYC).", "test of whether clusters break a slab's bonds, on the learned potential PET-MAD-S v1.6.0 (68 atoms): 91 s on 4 vCPUs (Intel Xeon).", "test of whether clusters break a slab's bonds, on the learned potential PET-OMat-S v1.0.0 (68 atoms): 41 s on 4 vCPUs (Intel Xeon).", "r²SCAN+rVV10 points that relax a cluster, with the search for lower states (first steps chosen on PET-MAD-S v1.6.0, corrected to them), in the DFT code, 2 runs (65 atoms): 46 to 48 s each on one H100.", "RPBE relaxation of a bulk metal in the DFT code (1 atoms): 9 s on 8 vCPUs (AMD EPYC).", "RPBE relaxation of a clean slab, 2 runs (64 atoms): 17 to 222 s each on 16 vCPUs (AMD EPYC).", "RPBE points that relax a cluster, with the search for lower states (first steps chosen on PET-MAD-S v1.6.0, corrected to them), in the DFT code (65 atoms): 36 s on one H100.", "PBEsol relaxation of a bulk metal in the DFT code (1 atoms): 8 s on 8 vCPUs (AMD EPYC).", "PBEsol relaxation of a clean slab, 2 runs (64 atoms): 17 to 204 s each on 16 vCPUs (AMD EPYC).", "PBEsol points that relax a cluster, with the search for lower states (first steps chosen on PET-MAD-S v1.6.0, corrected to them), in the DFT code (65 atoms): 28 s on one H100.", "r²SCAN+rVV10 single point of a clean slab, with the search for lower states, in the DFT code (64 atoms): 574 s on 16 vCPUs (AMD EPYC).", "r²SCAN+rVV10 states of a free atom in the DFT code (1 atoms): 66 s on 8 vCPUs (AMD EPYC).", "RPBE single point of a clean slab, with the search for lower states, in the DFT code (64 atoms): 209 s on 16 vCPUs (AMD EPYC).", "RPBE states of a free atom in the DFT code (1 atoms): 14 s on 8 vCPUs (AMD EPYC).", "PBEsol single point of a clean slab, with the search for lower states, in the DFT code (64 atoms): 223 s on 16 vCPUs (AMD EPYC).", "PBEsol states of a free atom in the DFT code (1 atoms): 13 s on 8 vCPUs (AMD EPYC)."]}